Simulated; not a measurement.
{"material": "I-42d CdSiAs₂(110) on Fmmm Cs₂P₃(001)", "family": "junctions of semiconductors and insulators", "design": {"substrate": "Cs2P3", "film": "CdSiAs2", "fit": 1}, "method": "One abrupt interface between two stoichiometric slabs in vacuum, at 0 K, with the film strained to the substrate. Indices are on the axes of each space group's standard setting. Each crystal was relaxed beforehand in r²SCAN+rVV10 in VASP. The learned potential PET-MAD ranked its faces and endings, and with D3 chose the arrangement, and but for magnetic metals and some other magnets set the film's thinning and inner displacements and each slab's far face, which DFT holds as they are. r²SCAN+rVV10 in our DFT code (PAW, 480 eV, dipole correction) relaxed up to 6 Å on each side of the interface, and the same atoms of each slab alone, for up to three pairs of endings. The values are those of the pair with the highest work of separation less the cost of its two cuts, which is the potential's less what the bare slabs gain in DFT. Band edges are those of the unstrained bulk crystals in HSE06, plus any spin–orbit shift from r²SCAN in VASP, lined up by the atoms' potentials in each slab's middle, and followed to the interface along any field there.", "check_against_measurements": {"summary": "The valence offsets were compared with published measurements on 103 pairs, whatever face was measured, and the conduction offsets on 40, many of them derived from measured gaps. They were 0.91 and 0.93 eV off (root mean square). Half of the valence offsets were within 0.38 eV, but 19 missed by over 1 eV, and the worst by 3.9 eV. Sorted afterwards, those with a face that is said to be made neutral by a partly filled plane, or with a warning of a field, did no better than predicting no change, and those with a gap of over 6 eV were about 1.2 eV off. The work and the dipole are unchecked. About a fifth of the library was added after this comparison: most of its magnets, ordered alloys and semimetals, every crystal of over 24 atoms, and those with Pr, Nd or a noble gas.", "properties": {"valence offset": {"bar": "missed, with a mean error in a change of 0.92 eV, against a bar of 0.35 and 1.76 for predicting no change", "least_change_taken_as_resolved": "0.95 eV"}, "conduction offset": {"bar": "missed, with a mean error in a change of 0.70 eV, against a bar of 0.35 and 1.42 for predicting no change", "least_change_taken_as_resolved": "0.95 eV"}}}, "known_limit": "Our DFT code often warns that a k-mesh, which is shifted off Γ, lacks the crystal's symmetry. For 107 bulk crystals with that warning, the HSE06 gaps were within 0.1 eV of VASP's. Its effect on the slabs is untested.", "warnings": ["Nothing tests how far the two crystals would react in time, or whether this interface could be grown. Other faces, endings or oxygen contents can give very different values."], "caution": "Some of these results are doubtful; see the notes after them.", "substrate": {"formula": "Cs2P3", "space_group": "Fmmm", "lattice_lengths_A": [9.42, 9.976, 14.971], "face": "(001)", "cells_in_the_ending": 1, "outer_planes_before_relaxing": "Cs, P at 1.6 Å, P₂ at 2.7 Å (the cut goes through a plane of Cs₂, and leaves it partly filled, with Cs)", "on_the_relaxed_bare_face": "each element's outermost atom lies at a depth of 0.0 Å for Cs and 1.3 Å for P", "hse06_gap_eV": 1.39, "r2scan_rvv10_gap_without_spin_orbit_coupling_eV": 1.02, "spin_orbit_coupling_included": true, "bare_ionisation_energy_eV": 1.55, "bare_electron_affinity_eV": 0.16}, "film": {"formula": "CdSiAs2", "space_group": "I-42d", "lattice_lengths_A": [5.9, 5.9, 10.918], "face": "(110)", "cells_in_the_ending": 1, "outer_planes_before_relaxing": "CdSiAs, As at 0.3 Å, CdSiAs at 2.2 Å, As at 2.4 Å", "on_the_relaxed_bare_face": "each element's outermost atom lies at a depth of 0.0 Å for As, 0.9 Å for Cd and 1.0 Å for Si", "note": "The lattice lengths are the unstrained crystal's, and the bare levels the strained film's.", "hse06_gap_eV": 1.45, "r2scan_rvv10_gap_without_spin_orbit_coupling_eV": 1.13, "spin_orbit_coupling_included": true, "bare_ionisation_energy_eV": 5.34, "bare_electron_affinity_eV": 3.89}, "fit": "3 cells of CdSiAs₂(110) on 3 of Cs₂P₃(001), with [1-1-1] along [110], in 141.0 Å² and 222 atoms; the film is strained by +3.5% and −0.3% in the plane and −0.9% along its normal", "values": {"valence_offset_eV": -0.96, "conduction_offset_eV": -0.9, "work_of_separation_J_per_m2": 0.28, "shortest_distance_across_A": 3.51, "interface_dipole_eV": 2.83, "alignment": "staggered (type II), with the lower conduction edge in CdSiAs₂ and the higher valence edge in Cs₂P₃"}, "standard_errors": {}, "definitions": {"valence_offset_eV": "The film's valence edge less the substrate's.", "conduction_offset_eV": "The film's conduction edge less the substrate's.", "work_of_separation_J_per_m2": "The energy to part the interface into two relaxed slabs, with the film still strained.", "shortest_distance_across_A": "The shortest distance between an atom of the substrate and one of the film.", "interface_dipole_eV": "How far joining raises the film's levels against the substrate's, from where a common vacuum level puts them."}, "search": ["the learned potential PET-MAD, with D3's dispersion, relaxed 32 placings, and has a work of separation of 0.39 J/m² for this one", "Cs₂P₃ ends, before relaxing and in one cell of its face, in Cs, P at 1.6 Å, P₂ at 2.7 Å (the cut goes through a plane of Cs₂, and leaves it partly filled, with Cs)", "CdSiAs₂ ends, before relaxing and in one cell of its face, in CdSiAs, As at 0.3 Å, CdSiAs at 2.2 Å, As at 2.4 Å"], "other_endings": [], "bonding": "shortest distance across 3.51 Å (As–Cs, the film's atom first); contacts within 1.17 times their covalent radii and 0.7 Å of both atoms' shortest: As–Cs 4.3 per nm² at 3.51–4.07 Å, Cd–Cs 1.4 per nm² at 4.00–4.39 Å, Si–Cs 1.4 per nm² at 4.04–4.06 Å", "structure": {"cell_A": [[6.86, 0.0, 0.0], [1.178, 20.547, 0.0], [0.0, 0.0, 60.48]], "symbols": "Cs P P P Cs Cs P P P Cs Cs P P P Cs Cs P P P Cs Cs P P P Cs Cs P P P Cs Cs P P P Cs Cs P P P Cs Cs P P P Cs Cs P P P Cs Cs P P P Cs Cs P P P Cs Cs P P P Cs Cs P P P Cs Cs P P P Cs Cs P P P Cs Cs P P P Cs Cs P P P Cs As Cd Si As As Cd Si As As Cd Si As As Cd Si As As Cd Si As As Cd Si As As Cd Si As As Cd Si As As Cd Si As As Cd Si As As Cd Si As As Cd Si As As Cd Si As As Cd Si As As Cd Si As As Cd Si As As Cd Si As As Cd Si As As Cd Si As As Cd Si As As Cd Si As As Cd Si As As Cd Si As As Cd Si As As Cd Si As As Cd Si As As Cd Si As As Cd Si As As Cd Si As As Cd Si As As Cd Si As As Cd Si As As Cd Si As", "substrate_atoms": 90, "positions_from_the_learned_potential_A": [[0.2, 3.43, 7.1], [3.63, 3.43, 8.49], [2.35, 4.76, 9.57], [4.9, 2.09, 9.56], [5.69, 5.44, 10.65], [1.57, 1.41, 10.65], [4.92, 2.1, 11.7], [2.33, 4.75, 11.71], [3.63, 3.42, 12.8], [3.43, 0.0, 14.38], [0.2, 3.42, 14.38], [0.0, 0.0, 15.97], [5.59, 1.35, 17.05], [1.66, 5.5, 17.05], [2.09, 1.97, 18.13], [5.16, 4.88, 18.13], [1.66, 5.5, 19.2], [5.59, 1.35, 19.2], [0.39, 6.85, 20.28], [7.06, 3.42, 21.87], [3.82, 6.85, 21.87], [3.63, 3.42, 23.45], [2.31, 4.73, 24.52], [4.87, 2.1, 24.59], [5.69, 5.46, 25.63], [1.52, 1.38, 25.81], [4.89, 2.19, 26.73], [2.31, 4.78, 26.66], [3.59, 3.51, 27.78], [6.86, 4.03, 29.62], [0.59, 10.28, 7.1], [4.02, 10.28, 8.49], [2.74, 11.61, 9.57], [5.29, 8.94, 9.56], [6.08, 12.29, 10.65], [1.96, 8.26, 10.65], [5.31, 8.94, 11.7], [2.72, 11.6, 11.71], [4.02, 10.27, 12.8], [3.82, 6.85, 14.38], [0.59, 10.27, 14.38], [0.39, 6.85, 15.97], [5.98, 8.2, 17.05], [2.06, 12.35, 17.05], [2.48, 8.82, 18.13], [5.56, 11.73, 18.13], [2.06, 12.35, 19.2], [5.98, 8.2, 19.2], [7.65, 13.7, 20.28], [7.45, 10.27, 21.87], [4.22, 13.7, 21.87], [4.02, 10.27, 23.45], [2.77, 11.6, 24.55], [5.33, 8.96, 24.51], [6.15, 12.28, 25.68], [1.96, 8.26, 25.64], [5.32, 8.91, 26.64], [2.82, 11.6, 26.69], [4.09, 10.25, 27.74], [0.77, 10.09, 29.22], [0.98, 17.13, 7.1], [4.41, 17.13, 8.49], [3.13, 18.46, 9.57], [5.68, 15.79, 9.56], [6.47, 19.14, 10.65], [2.35, 15.11, 10.65], [5.7, 15.79, 11.7], [3.12, 18.45, 11.71], [4.41, 17.12, 12.8], [4.22, 13.7, 14.38], [0.98, 17.12, 14.38], [0.79, 13.7, 15.97], [6.37, 15.04, 17.05], [2.45, 19.2, 17.05], [2.87, 15.67, 18.13], [5.95, 18.57, 18.13], [2.45, 19.2, 19.2], [6.37, 15.04, 19.2], [1.18, 20.55, 20.28], [0.98, 17.12, 21.87], [4.61, 20.55, 21.87], [4.41, 17.12, 23.45], [3.13, 18.42, 24.59], [5.7, 15.79, 24.53], [6.45, 19.13, 25.85], [2.3, 15.05, 25.61], [5.64, 15.73, 26.67], [3.08, 18.33, 26.72], [4.33, 16.98, 27.78], [7.71, 16.41, 29.7], [4.07, 5.78, 53.38], [1.88, 4.58, 52.52], [6.15, 0.98, 52.47], [1.41, 1.93, 52.92], [4.75, 2.2, 51.07], [4.91, 4.91, 50.96], [0.61, 8.25, 50.89], [0.51, 5.85, 50.67], [1.5, 2.43, 48.97], [5.91, 1.42, 48.79], [1.52, 4.83, 48.79], [3.76, 5.59, 48.65], [0.33, 5.59, 46.9], [2.47, 1.41, 46.74], [4.95, 4.85, 46.73], [4.91, 2.45, 46.58], [3.96, 5.88, 44.83], [1.52, 4.83, 44.67], [5.9, 1.43, 44.68], [1.28, 2.16, 44.51], [4.71, 2.16, 42.77], [4.95, 4.83, 42.61], [2.47, 1.43, 42.59], [0.53, 5.88, 42.45], [1.48, 2.45, 40.7], [5.9, 1.41, 40.54], [1.52, 4.85, 40.55], [3.76, 5.59, 40.37], [0.33, 5.59, 38.64], [2.47, 1.41, 38.48], [4.95, 4.85, 38.46], [4.91, 2.45, 38.31], [3.94, 5.88, 36.54], [1.49, 4.8, 36.41], [5.93, 1.43, 36.45], [1.32, 2.14, 36.23], [4.74, 2.18, 34.55], [4.77, 4.84, 34.22], [2.52, 1.37, 34.33], [0.46, 5.8, 34.12], [1.77, 2.4, 32.32], [6.25, 1.11, 32.74], [2.09, 4.71, 32.84], [3.88, 5.54, 31.69], [2.18, 12.63, 53.38], [6.85, 11.43, 52.52], [4.26, 7.83, 52.47], [6.38, 8.77, 52.92], [2.85, 9.05, 51.07], [3.02, 11.76, 50.96], [5.58, 15.1, 50.89], [5.48, 12.7, 50.67], [6.47, 9.28, 48.97], [4.02, 8.27, 48.79], [6.49, 11.67, 48.79], [1.87, 12.44, 48.65], [5.3, 12.44, 46.9], [0.57, 8.26, 46.74], [3.06, 11.7, 46.73], [3.01, 9.3, 46.58], [2.07, 12.73, 44.83], [6.49, 11.68, 44.67], [4.01, 8.28, 44.68], [6.25, 9.01, 44.51], [2.81, 9.01, 42.77], [3.06, 11.68, 42.61], [0.58, 8.28, 42.59], [5.5, 12.73, 42.45], [6.44, 9.3, 40.7], [4.0, 8.25, 40.54], [6.49, 11.7, 40.55], [1.87, 12.44, 40.37], [5.3, 12.44, 38.64], [0.57, 8.26, 38.48], [3.06, 11.7, 38.46], [3.01, 9.3, 38.31], [2.04, 12.73, 36.55], [6.46, 11.66, 36.42], [4.02, 8.27, 36.45], [6.27, 9.0, 36.26], [2.83, 9.01, 34.55], [2.89, 11.66, 34.25], [0.61, 8.21, 34.37], [5.4, 12.69, 34.16], [6.64, 9.26, 32.41], [4.28, 7.93, 32.69], [6.95, 11.59, 32.82], [1.95, 12.38, 31.76], [7.14, 19.48, 53.38], [4.95, 18.28, 52.52], [2.36, 14.67, 52.47], [4.49, 15.62, 52.92], [0.96, 15.9, 51.07], [1.13, 18.61, 50.96], [2.51, 1.4, 50.89], [3.59, 19.55, 50.67], [4.58, 16.12, 48.97], [2.13, 15.12, 48.79], [4.6, 18.52, 48.79], [6.83, 19.29, 48.65], [3.4, 19.29, 46.9], [5.54, 15.1, 46.74], [1.16, 18.55, 46.73], [1.12, 16.15, 46.58], [7.03, 19.57, 44.83], [4.59, 18.53, 44.67], [2.11, 15.12, 44.68], [4.35, 15.86, 44.51], [0.92, 15.86, 42.77], [1.16, 18.53, 42.61], [5.54, 15.13, 42.59], [3.6, 19.57, 42.45], [4.55, 16.15, 40.7], [2.11, 15.1, 40.54], [4.6, 18.55, 40.55], [6.83, 19.28, 40.37], [3.4, 19.29, 38.64], [5.54, 15.1, 38.48], [1.16, 18.55, 38.46], [1.12, 16.15, 38.31], [7.02, 19.58, 36.55], [4.58, 18.5, 36.43], [2.13, 15.13, 36.45], [4.38, 15.84, 36.23], [0.96, 15.87, 34.54], [7.89, 18.54, 34.26], [5.58, 15.09, 34.32], [3.55, 19.51, 34.15], [4.82, 16.11, 32.28], [2.51, 14.75, 32.77], [5.07, 18.44, 32.76], [6.96, 19.25, 31.8]], "relaxed_positions_A": [[0.2, 3.43, 7.1], [3.63, 3.43, 8.49], [2.35, 4.76, 9.57], [4.9, 2.09, 9.56], [5.69, 5.44, 10.65], [1.57, 1.41, 10.65], [4.92, 2.1, 11.7], [2.33, 4.75, 11.71], [3.63, 3.42, 12.8], [3.43, 0.0, 14.38], [0.2, 3.42, 14.38], [0.0, 0.0, 15.97], [5.59, 1.35, 17.05], [1.66, 5.5, 17.05], [2.09, 1.97, 18.13], [5.16, 4.88, 18.13], [1.66, 5.5, 19.2], [5.59, 1.35, 19.2], [0.39, 6.85, 20.28], [7.06, 3.42, 21.87], [3.82, 6.85, 21.87], [3.63, 3.42, 23.45], [2.28, 4.73, 24.54], [4.9, 2.09, 24.6], [5.67, 5.43, 25.59], [1.54, 1.41, 25.78], [4.9, 2.17, 26.74], [2.33, 4.82, 26.67], [3.58, 3.5, 27.8], [6.86, 3.97, 29.43], [0.59, 10.28, 7.1], [4.02, 10.28, 8.49], [2.74, 11.61, 9.57], [5.29, 8.94, 9.56], [6.08, 12.29, 10.65], [1.96, 8.26, 10.65], [5.31, 8.94, 11.7], [2.72, 11.6, 11.71], [4.02, 10.27, 12.8], [3.82, 6.85, 14.38], [0.59, 10.27, 14.38], [0.39, 6.85, 15.97], [5.98, 8.2, 17.05], [2.06, 12.35, 17.05], [2.48, 8.82, 18.13], [5.56, 11.73, 18.13], [2.06, 12.35, 19.2], [5.98, 8.2, 19.2], [7.65, 13.7, 20.28], [7.45, 10.27, 21.87], [4.22, 13.7, 21.87], [4.02, 10.27, 23.45], [2.75, 11.61, 24.56], [5.34, 8.94, 24.52], [6.12, 12.26, 25.64], [1.98, 8.28, 25.62], [5.31, 8.88, 26.65], [2.82, 11.63, 26.69], [4.1, 10.27, 27.76], [0.74, 10.12, 29.12], [0.98, 17.13, 7.1], [4.41, 17.13, 8.49], [3.13, 18.46, 9.57], [5.68, 15.79, 9.56], [6.47, 19.14, 10.65], [2.35, 15.11, 10.65], [5.7, 15.79, 11.7], [3.12, 18.45, 11.71], [4.41, 17.12, 12.8], [4.22, 13.7, 14.38], [0.98, 17.12, 14.38], [0.79, 13.7, 15.97], [6.37, 15.04, 17.05], [2.45, 19.2, 17.05], [2.87, 15.67, 18.13], [5.95, 18.57, 18.13], [2.45, 19.2, 19.2], [6.37, 15.04, 19.2], [1.18, 20.55, 20.28], [0.98, 17.12, 21.87], [4.61, 20.55, 21.87], [4.41, 17.12, 23.45], [3.11, 18.43, 24.6], [5.72, 15.79, 24.55], [6.44, 19.11, 25.83], [2.33, 15.08, 25.59], [5.64, 15.7, 26.68], [3.07, 18.35, 26.74], [4.35, 16.99, 27.81], [7.77, 16.46, 29.49], [4.07, 5.79, 53.36], [1.87, 4.59, 52.51], [6.15, 0.99, 52.46], [1.41, 1.93, 52.91], [4.74, 2.21, 51.06], [4.91, 4.92, 50.95], [0.61, 8.26, 50.88], [0.51, 5.86, 50.66], [1.5, 2.44, 48.96], [5.91, 1.43, 48.78], [1.52, 4.83, 48.78], [3.76, 5.6, 48.64], [0.33, 5.6, 46.89], [2.46, 1.42, 46.73], [4.95, 4.86, 46.72], [4.9, 2.46, 46.57], [3.95, 5.89, 44.82], [1.52, 4.84, 44.66], [5.9, 1.44, 44.67], [1.27, 2.17, 44.5], [4.7, 2.17, 42.76], [4.95, 4.84, 42.6], [2.46, 1.44, 42.58], [0.53, 5.89, 42.43], [1.47, 2.46, 40.69], [5.89, 1.41, 40.52], [1.52, 4.86, 40.53], [3.76, 5.6, 40.36], [0.33, 5.6, 38.62], [2.46, 1.42, 38.46], [4.95, 4.86, 38.45], [4.9, 2.46, 38.3], [3.96, 5.88, 36.53], [1.51, 4.81, 36.4], [5.92, 1.44, 36.43], [1.31, 2.15, 36.22], [4.73, 2.19, 34.53], [4.81, 4.86, 34.17], [2.5, 1.39, 34.31], [0.47, 5.84, 34.15], [1.76, 2.4, 32.29], [6.26, 1.1, 32.71], [2.07, 4.7, 32.85], [3.86, 5.51, 31.69], [2.17, 12.64, 53.36], [6.84, 11.44, 52.51], [4.25, 7.83, 52.46], [6.38, 8.78, 52.91], [2.85, 9.06, 51.06], [3.01, 11.77, 50.95], [5.57, 15.11, 50.88], [5.48, 12.71, 50.66], [6.47, 9.28, 48.96], [4.02, 8.28, 48.78], [6.49, 11.68, 48.78], [1.86, 12.45, 48.64], [5.29, 12.45, 46.89], [0.57, 8.26, 46.73], [3.05, 11.71, 46.72], [3.01, 9.31, 46.57], [2.06, 12.73, 44.82], [6.48, 11.69, 44.66], [4.0, 8.28, 44.67], [6.24, 9.02, 44.5], [2.81, 9.02, 42.76], [3.05, 11.69, 42.6], [0.57, 8.29, 42.58], [5.49, 12.73, 42.43], [6.44, 9.31, 40.69], [4.0, 8.26, 40.52], [6.48, 11.71, 40.53], [1.86, 12.44, 40.36], [5.29, 12.45, 38.62], [0.57, 8.26, 38.46], [3.05, 11.71, 38.45], [3.01, 9.31, 38.3], [2.06, 12.73, 36.53], [6.47, 11.66, 36.41], [4.02, 8.28, 36.43], [6.26, 9.01, 36.24], [2.83, 9.01, 34.53], [2.93, 11.67, 34.22], [0.59, 8.24, 34.34], [5.42, 12.72, 34.18], [6.62, 9.27, 32.39], [4.28, 7.91, 32.65], [6.94, 11.58, 32.83], [1.96, 12.36, 31.78], [7.14, 19.48, 53.36], [4.95, 18.29, 52.51], [2.36, 14.68, 52.46], [4.48, 15.63, 52.91], [0.95, 15.91, 51.06], [1.12, 18.62, 50.95], [2.5, 1.41, 50.88], [3.58, 19.56, 50.66], [4.57, 16.13, 48.96], [2.12, 15.13, 48.78], [4.59, 18.53, 48.78], [6.83, 19.3, 48.64], [3.4, 19.3, 46.89], [5.54, 15.11, 46.73], [1.16, 18.56, 46.72], [1.12, 16.16, 46.57], [7.03, 19.58, 44.82], [4.59, 18.54, 44.66], [2.11, 15.13, 44.67], [4.35, 15.87, 44.5], [0.92, 15.87, 42.76], [1.16, 18.54, 42.6], [5.54, 15.13, 42.58], [3.6, 19.58, 42.43], [4.54, 16.16, 40.69], [2.11, 15.11, 40.52], [4.59, 18.56, 40.53], [6.83, 19.29, 40.36], [3.4, 19.3, 38.62], [5.54, 15.11, 38.46], [1.16, 18.56, 38.45], [1.12, 16.16, 38.3], [7.03, 19.58, 36.53], [4.59, 18.51, 36.41], [2.13, 15.14, 36.43], [4.38, 15.86, 36.22], [0.95, 15.88, 34.53], [7.91, 18.54, 34.21], [5.57, 15.11, 34.3], [3.56, 19.54, 34.16], [4.82, 16.11, 32.28], [2.51, 14.74, 32.74], [5.07, 18.43, 32.77], [6.94, 19.24, 31.78]], "largest_force_eV_per_A": 0.029}, "notes_on_the_results": {"warnings": ["Cs₂P₃'s bare levels, and so the dipole, are those of its partly filled plane, and may be far from a real surface's. So may the line-up, where the crystals hardly bond."]}, "run_times": ["structure search with the learned potential PET-MAD and D3 (222 atoms): 358 s on 16 vCPUs (Intel Xeon).", "r²SCAN+rVV10 potentials and edges of a bulk crystal in our DFT code, 2 runs (8 to 10 atoms): 7 to 9 s each on 16 vCPUs (AMD EPYC, Intel Xeon).", "HSE06 band edges of a bulk crystal in our DFT code, 2 runs (8 to 10 atoms): 12 s each on 16 vCPUs (AMD EPYC, Intel Xeon).", "r²SCAN+rVV10 relaxation of a slab in our DFT code, 3 runs (90 to 222 atoms): 87 to 1,333 s each on 16 vCPUs (AMD EPYC).", "r²SCAN+rVV10 single point of a slab in our DFT code (222 atoms): 629 s on 60 vCPUs (Intel Xeon).", "r²SCAN+rVV10 single point of a slab in our DFT code, 2 runs (90 to 132 atoms): 77 to 320 s each on 16 vCPUs (Intel Xeon)."]}